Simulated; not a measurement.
{"series": "Core-level shifts of As in diamond", "what_changes": "its site, its partner and the charge", "about": "These values are gathered from the members' own records, and the series may have further members that aren't given here. A pair of members is compared in the methods that have both. The methods disagree on it if two put it in opposite orders, each by more than any stated margin, and it's otherwise too close to tell if one is within that margin. Signs are counted likewise. A percentage is null where the mean size is within the margin. Agreement between methods doesn't show that they're right.", "quantities": [{"quantity": "its As 3d shift, against the line of As_C(+1) in the same crystal, in eV", "methods_and_checks": ["Each is a ΔSCF shift in VASP, with a whole core hole, on r²SCAN's structure in a cell of 216 sites, and is positive for a higher binding energy. A small v is a vacancy. This method missed its lab check: r²SCAN's shifts of hosts' atoms were a mean 56% off those measured for the same bonds at surfaces, at interfaces and in films, mostly too large at charged defects and too small at neutral ones, and its shifts of guests were 89% off. That of Si–H in silicon had the wrong sign, and no metal's line was checked. This PAW file for As freezes the shallow 3d shell that holds the hole, which can put its shifts off, above all beside O or F. With one k-point, atoms that should be alike beside a deep defect in silicon can differ in their places and shifts, and the most shifted of them is the one given. This host has shown the same error."], "members": [{"member": "As_C–B_C(0)", "note": "The As has 3 C at 1.77 Å and 1 B at 1.78 Å.", "r²SCAN": -1.85, "HSE06": -1.87, "PBEsol": -1.81}, {"member": "As_C–Be_C(+1)", "note": "The As has 6 C at 1.84 to 2.30 Å and 1 Be at 1.97 Å.", "r²SCAN": -0.2, "HSE06": -0.06, "PBEsol": -0.24}, {"member": "As_C–Be_C(-1)", "note": "The As has 3 C at 1.79 Å and 1 Be at 1.81 Å.", "r²SCAN": -3.6, "HSE06": -3.62, "PBEsol": -3.51}, {"member": "As_C–C_i(-1)", "note": "The As has 8 C at 1.89 to 2.45 Å.", "r²SCAN": -3.7, "HSE06": -3.72, "PBEsol": -3.68}, {"member": "As_C–H_i(0)", "note": "The As has 1 H at 1.44 Å and 4 C at 1.79 to 1.84 Å.", "r²SCAN": -2.63, "HSE06": -2.73, "PBEsol": -2.59}, {"member": "As_C–Mg_C(+1)", "note": "The As has 6 C at 1.86 to 2.32 Å and 1 Mg at 2.21 Å. A list of an atom's neighbours stops at twelve or fourteen, and may skip mere contacts, so more atoms can lie within its range of lengths.", "r²SCAN": -0.89, "HSE06": -0.74, "PBEsol": -0.89}, {"member": "As_C–Mg_C(-1)", "note": "The As has 3 C at 1.82 Å and 1 Mg at 2.16 Å.", "r²SCAN": -4.29, "HSE06": -4.31, "PBEsol": -4.2}, {"member": "As_C–N_C(0)", "note": "The As has 1 N at 1.70 Å and 4 C at 1.79 to 2.26 Å.", "r²SCAN": -1.55, "HSE06": -1.56, "PBEsol": -1.57}, {"member": "As_C–O_C(+1)", "note": "The As has 1 O at 1.77 Å and 4 C at 1.78 to 2.20 Å.", "r²SCAN": -0.18, "HSE06": -0.12, "PBEsol": -0.22}, {"member": "As_C–v_C(-1)", "note": "The As has 6 C at 1.99 Å.", "r²SCAN": -3.18, "HSE06": -3.18, "PBEsol": -3.19}], "agreement": {"margin": 0.1, "all methods": {"on_each_member's_sign": {"agree": 9, "disagree": 0, "too_close_to_tell": 1}, "on_each_pair's_order": {"agree": 43, "disagree": 0, "too_close_to_tell": 2}}, "HSE06 against r²SCAN": {"on_each_member's_sign": {"agree": 9, "disagree": 0, "too_close_to_tell": 1}, "on_each_pair's_order": {"agree": 43, "disagree": 0, "too_close_to_tell": 2}, "mean_difference": 0.016, "mean_absolute_difference_as_percent_of_the_mean_size": 2.4, "mean_absolute_difference_in_changes_between_members_as_percent_of_their_mean_size": 4.8}, "PBEsol against r²SCAN": {"on_each_member's_sign": {"agree": 10, "disagree": 0}, "on_each_pair's_order": {"agree": 43, "disagree": 0, "too_close_to_tell": 2}, "mean_difference": 0.017, "mean_absolute_difference_as_percent_of_the_mean_size": 1.8, "mean_absolute_difference_in_changes_between_members_as_percent_of_their_mean_size": 3.2}}}]}